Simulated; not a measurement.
{"material": "Pnma SrCaGe(100) on Fm-3m MgO(100)", "family": "junctions of semiconductors and insulators", "design": {"substrate": "MgO", "film": "SrCaGe", "fit": 1}, "method": "One abrupt interface between two stoichiometric slabs in vacuum, at 0 K, with the film strained to the substrate. Indices are on the axes of each space group's standard setting. Each crystal was relaxed beforehand in r²SCAN+rVV10 in VASP. The learned potential PET-MAD ranked its faces and endings, and with D3 chose the arrangement, and but for magnetic metals and some other magnets set the film's thinning and inner displacements and each slab's far face, which DFT holds as they are. r²SCAN+rVV10 in our DFT code (PAW, 480 eV, dipole correction) relaxed up to 6 Å on each side of the interface, and the same atoms of each slab alone, for up to three pairs of endings. The values are those of the pair with the highest work of separation less the cost of its two cuts, which is the potential's less what the bare slabs gain in DFT. Band edges are those of the unstrained bulk crystals in HSE06, plus any spin–orbit shift from r²SCAN in VASP, lined up by the atoms' potentials in each slab's middle, and followed to the interface along any field there.", "check_against_measurements": {"summary": "The valence offsets were compared with published measurements on 103 pairs, whatever face was measured, and the conduction offsets on 40, many of them derived from measured gaps. They were 0.91 and 0.93 eV off (root mean square). Half of the valence offsets were within 0.38 eV, but 19 missed by over 1 eV, and the worst by 3.9 eV. Sorted afterwards, those with a face that is said to be made neutral by a partly filled plane, or with a warning of a field, did no better than predicting no change, and those with a gap of over 6 eV were about 1.2 eV off. The work and the dipole are unchecked. About a fifth of the library was added after this comparison: most of its magnets, ordered alloys and semimetals, every crystal of over 24 atoms, and those with Pr, Nd or a noble gas.", "properties": {"valence offset": {"bar": "missed, with a mean error in a change of 0.92 eV, against a bar of 0.35 and 1.76 for predicting no change", "least_change_taken_as_resolved": "0.95 eV"}, "conduction offset": {"bar": "missed, with a mean error in a change of 0.70 eV, against a bar of 0.35 and 1.42 for predicting no change", "least_change_taken_as_resolved": "0.95 eV"}}}, "known_limit": "Our DFT code often warns that a k-mesh, which is shifted off Γ, lacks the crystal's symmetry. For 107 bulk crystals with that warning, the HSE06 gaps were within 0.1 eV of VASP's. Its effect on the slabs is untested.", "warnings": ["Nothing tests how far the two crystals would react in time, or whether this interface could be grown. Other faces, endings or oxygen contents can give very different values."], "caution": "Some of these results are doubtful; see the notes after them.", "substrate": {"formula": "MgO", "space_group": "Fm-3m", "lattice_lengths_A": [4.185, 4.185, 4.185], "face": "(100)", "cells_in_the_ending": 1, "outer_planes_before_relaxing": "MgO, MgO at 2.1 Å", "on_the_relaxed_bare_face": "each element's outermost atom lies at a depth of 0.0 Å for O and 0.0 Å for Mg", "hse06_gap_eV": 6.69, "r2scan_rvv10_gap_without_spin_orbit_coupling_eV": 5.78, "spin_orbit_coupling_included": false, "bare_ionisation_energy_eV": 6.3, "bare_electron_affinity_eV": -0.39}, "film": {"formula": "SrCaGe", "space_group": "Pnma", "lattice_lengths_A": [8.089, 4.923, 9.116], "face": "(100)", "cells_in_the_ending": 1, "outer_planes_before_relaxing": "Sr, Ca at 1.0 Å, Ge₂ at 1.8 Å, Ca at 2.7 Å", "on_the_relaxed_bare_face": "each element's outermost atom lies at a depth of 0.0 Å for Sr, 0.6 Å for Ca and 1.3 Å for Ge", "note": "The lattice lengths are the unstrained crystal's, and the bare levels the strained film's.", "hse06_gap_eV": 0.86, "r2scan_rvv10_gap_without_spin_orbit_coupling_eV": 0.73, "spin_orbit_coupling_included": true, "bare_ionisation_energy_eV": 2.31, "bare_electron_affinity_eV": 1.46}, "fit": "2 cells of SrCaGe(100) on 10 of MgO(100), with [010] along [01-2], in 87.6 Å² and 252 atoms; the film is strained by +2.6% and −5.0% in the plane and +1.0% along its normal", "values": {"valence_offset_eV": 4.56, "conduction_offset_eV": -1.28, "work_of_separation_J_per_m2": 0.42, "shortest_distance_across_A": 2.65, "interface_dipole_eV": 0.58, "alignment": "straddling (type I), with the lower conduction edge in SrCaGe and the higher valence edge in SrCaGe"}, "standard_errors": {}, "definitions": {"valence_offset_eV": "The film's valence edge less the substrate's.", "conduction_offset_eV": "The film's conduction edge less the substrate's.", "work_of_separation_J_per_m2": "The energy to part the interface into two relaxed slabs, with the film still strained.", "shortest_distance_across_A": "The shortest distance between an atom of the substrate and one of the film.", "interface_dipole_eV": "How far joining raises the film's levels against the substrate's, from where a common vacuum level puts them."}, "search": ["the learned potential PET-MAD, with D3's dispersion, relaxed 32 placings, and has a work of separation of 0.37 J/m² for this one", "MgO ends, before relaxing and in one cell of its face, in MgO, MgO at 2.1 Å", "SrCaGe ends, before relaxing and in one cell of its face, in Sr, Ca at 1.0 Å, Ge₂ at 1.8 Å, Ca at 2.7 Å"], "other_endings": [], "bonding": "shortest distance across 2.65 Å (Sr–O, the film's atom first); contacts within 1.17 times their covalent radii and 0.7 Å of both atoms' shortest: Sr–O 3.4 per nm² at 2.65–2.88 Å, Ca–O 2.3 per nm² at 2.72–2.79 Å, Sr–Mg 4.6 per nm² at 2.99–3.15 Å, Ca–Mg 3.4 per nm² at 3.18–3.45 Å", "structure": {"cell_A": [[2.959, 8.877, 0.0], [-8.877, 2.959, 0.0], [0.0, 0.0, 56.0]], "symbols": "Mg O Mg O Mg O Mg O Mg O Mg O Mg O Mg O Mg O Mg O Mg O Mg O Mg O Mg O Mg O Mg O Mg O Mg O Mg O Mg O Mg O Mg O Mg O Mg O Mg O Mg O Mg O Mg O Mg O Mg O Mg O Mg O Mg O Mg O Mg O Mg O Mg O Mg O Mg O Mg O Mg O Mg O Mg O Mg O Mg O Mg O Mg O Mg O Mg O Mg O Mg O Mg O Mg O Mg O Mg O Mg O Mg O Mg O Mg O Mg O Mg O Mg O Mg O Mg O Mg O Mg O Mg O Mg O Mg O Mg O Mg O Mg O Mg O Mg O Mg O Mg O Mg O Mg O Mg O Mg O Mg O Mg O Mg O Mg O Mg O Mg O Mg O Mg O Mg O Mg O Sr Ca Ge Ge Ca Sr Sr Ca Ge Ge Ca Sr Sr Ca Ge Ge Ca Sr Sr Ca Ge Ge Ca Sr Sr Ca Ge Ge Ca Sr Sr Ca Ge Ge Ca Sr Sr Ca Ge Ge Ca Sr Sr Ca Ge Ge Ca Sr Sr Ca Ge Ge Ca Sr Sr Ca Ge Ge Ca Sr Sr Ca Ge Ge Ca Sr Sr Ca Ge Ge Ca Sr", "substrate_atoms": 180, "positions_from_the_learned_potential_A": [[-5.92, 2.96, 6.68], [-4.44, 4.44, 6.66], [-4.44, 4.44, 8.77], [-5.92, 2.96, 8.79], [-2.96, 5.92, 10.86], [-4.44, 4.44, 10.88], [-4.44, 4.44, 12.96], [-5.92, 5.92, 12.96], [-5.92, 2.96, 15.06], [-4.44, 4.44, 15.06], [-4.44, 4.44, 17.15], [-2.96, 2.96, 17.15], [-5.92, 2.96, 19.23], [-4.44, 4.44, 19.23], [-4.41, 4.43, 21.31], [-5.92, 2.96, 21.31], [-5.91, 3.02, 23.29], [-4.46, 4.5, 23.42], [-5.92, 5.92, 6.68], [-4.44, 7.4, 6.66], [-4.44, 7.4, 8.77], [-5.92, 5.92, 8.79], [-2.96, 8.88, 10.86], [-4.44, 7.4, 10.88], [-4.44, 7.4, 12.96], [-5.92, 8.88, 12.96], [-5.92, 5.92, 15.06], [-4.44, 7.4, 15.06], [-4.44, 7.4, 17.15], [-2.96, 5.92, 17.15], [-5.92, 5.92, 19.23], [-4.44, 7.4, 19.24], [-4.44, 7.4, 21.32], [-5.92, 5.92, 21.3], [-5.98, 5.91, 23.3], [-4.45, 7.34, 23.52], [-5.92, 8.88, 6.68], [-4.44, 10.36, 6.66], [-4.44, 10.36, 8.77], [-5.92, 8.88, 8.79], [-5.92, 2.96, 10.86], [-4.44, 10.36, 10.88], [-4.44, 10.36, 12.96], [2.96, 8.88, 12.96], [-5.92, 8.88, 15.06], [-4.44, 10.36, 15.06], [-4.44, 10.36, 17.15], [-2.96, 8.88, 17.15], [-5.91, 8.88, 19.24], [-4.44, 10.36, 19.25], [-4.45, 10.35, 21.36], [-5.9, 8.88, 21.36], [-5.93, 8.88, 23.51], [-4.38, 10.35, 23.55], [-2.96, 2.96, 6.68], [-1.48, 4.44, 6.66], [-1.48, 4.44, 8.77], [-2.96, 2.96, 8.79], [-0.0, 5.92, 10.86], [-1.48, 4.44, 10.88], [-1.48, 4.44, 12.96], [-2.96, 5.92, 12.96], [-2.96, 2.96, 15.06], [-1.48, 4.44, 15.06], [-1.48, 4.44, 17.15], [-0.0, 2.96, 17.15], [-2.95, 2.95, 19.24], [-1.48, 4.44, 19.24], [-1.48, 4.41, 21.33], [-2.95, 2.97, 21.35], [-3.01, 2.99, 23.84], [-1.43, 4.48, 23.65], [-2.96, 5.92, 6.68], [-1.48, 7.4, 6.66], [-1.48, 7.4, 8.77], [-2.96, 5.92, 8.79], [-0.0, 8.88, 10.86], [-1.48, 7.4, 10.88], [-1.48, 7.4, 12.96], [-2.96, 8.88, 12.96], [-2.96, 5.92, 15.06], [-1.48, 7.4, 15.06], [-1.48, 7.4, 17.15], [-0.0, 5.92, 17.15], [-2.96, 5.91, 19.23], [-1.48, 7.4, 19.24], [-1.47, 7.4, 21.29], [-2.95, 5.91, 21.31], [-2.9, 5.91, 23.33], [-1.45, 7.36, 23.33], [-2.96, 8.88, 6.68], [-1.48, 10.36, 6.66], [-1.48, 10.36, 8.77], [-2.96, 8.88, 8.79], [-2.96, 2.96, 10.86], [-1.48, 10.36, 10.88], [-4.44, 1.48, 12.96], [-5.92, 2.96, 12.96], [-2.96, 8.88, 15.06], [-4.44, 1.48, 15.06], [-1.48, 10.36, 17.15], [-0.0, 8.88, 17.15], [-2.96, 8.89, 19.24], [-1.48, 10.35, 19.25], [-4.42, 1.49, 21.36], [-2.97, 8.87, 21.35], [-2.92, 8.8, 23.46], [-1.52, 10.37, 23.51], [2.96, 8.88, 6.68], [-7.4, 4.44, 6.66], [-7.4, 4.44, 8.77], [2.96, 8.88, 8.79], [-5.92, 5.92, 10.86], [-7.4, 4.44, 10.88], [-7.4, 4.44, 12.96], [0.0, 2.96, 12.96], [0.0, 0.0, 15.06], [-7.4, 4.44, 15.06], [-7.4, 4.44, 17.15], [-5.92, 2.96, 17.15], [2.95, 8.88, 19.25], [-7.41, 4.44, 19.24], [-7.44, 4.43, 21.32], [-0.0, 0.0, 21.37], [-5.92, 11.83, 23.64], [-7.39, 4.43, 23.41], [-0.0, 2.96, 6.68], [1.48, 4.44, 6.66], [1.48, 4.44, 8.77], [-0.0, 2.96, 8.79], [-5.92, 8.88, 10.86], [1.48, 4.44, 10.88], [1.48, 4.44, 12.96], [-0.0, 5.92, 12.96], [-0.0, 2.96, 15.06], [1.48, 4.44, 15.06], [1.48, 4.44, 17.15], [-5.92, 5.92, 17.15], [-0.01, 2.95, 19.24], [-7.4, 7.4, 19.24], [1.47, 4.45, 21.32], [-0.02, 2.96, 21.37], [0.02, 2.95, 23.51], [-7.39, 7.4, 23.38], [-0.0, 5.92, 6.68], [1.48, 7.4, 6.66], [1.48, 7.4, 8.77], [-0.0, 5.92, 8.79], [2.96, 8.88, 10.86], [1.48, 7.4, 10.88], [1.48, 7.4, 12.96], [-0.0, 8.88, 12.96], [-0.0, 5.92, 15.06], [1.48, 7.4, 15.06], [1.48, 7.4, 17.15], [-5.92, 8.88, 17.15], [0.01, 5.92, 19.23], [1.48, 7.4, 19.25], [1.51, 7.41, 21.35], [0.0, 5.91, 21.31], [0.05, 5.94, 23.37], [1.48, 7.4, 23.44], [-0.0, 8.88, 6.68], [-1.48, 1.48, 6.66], [-1.48, 1.48, 8.77], [-0.0, 8.88, 8.79], [-0.0, 2.96, 10.86], [-1.48, 1.48, 10.88], [-1.48, 1.48, 12.96], [-2.96, 2.96, 12.96], [-0.0, 8.88, 15.06], [-1.48, 1.48, 15.06], [-1.48, 1.48, 17.15], [2.96, 8.88, 17.15], [0.01, 8.89, 19.24], [-1.48, 1.48, 19.25], [-1.49, 1.49, 21.4], [0.01, 8.9, 21.34], [-0.03, 8.85, 23.4], [-1.52, 1.47, 23.61], [1.78, 6.67, 49.34], [-1.82, 7.86, 48.73], [-0.7, 5.02, 48.06], [-4.41, 8.73, 47.51], [-6.69, 7.02, 46.89], [-3.33, 5.9, 45.94], [0.57, 7.07, 45.53], [-4.84, 8.87, 44.47], [-7.22, 7.2, 43.82], [-2.04, 7.94, 43.56], [-1.16, 5.18, 42.85], [-4.64, 6.33, 41.83], [1.81, 6.67, 41.46], [-1.67, 7.81, 40.44], [-0.78, 5.05, 39.73], [-4.48, 8.75, 39.48], [-6.84, 7.07, 38.76], [-3.37, 5.93, 37.74], [0.54, 7.07, 37.37], [-4.85, 8.88, 36.36], [-7.22, 7.2, 35.65], [-2.04, 7.94, 35.39], [-1.16, 5.18, 34.68], [-4.64, 6.33, 33.66], [1.81, 6.67, 33.29], [-1.67, 7.81, 32.27], [-0.78, 5.05, 31.56], [-4.48, 8.75, 31.31], [-6.84, 7.08, 30.63], [-3.35, 5.91, 29.6], [0.47, 7.04, 29.1], [-5.02, 8.92, 28.26], [-7.29, 7.23, 27.51], [-2.05, 7.94, 27.12], [-1.09, 5.0, 26.3], [-4.53, 6.39, 26.0], [0.3, 2.23, 49.34], [-3.3, 3.42, 48.73], [0.78, 9.46, 48.06], [-5.89, 4.29, 47.51], [-5.21, 11.46, 46.89], [-1.85, 10.34, 45.94], [-0.9, 2.63, 45.53], [-6.32, 4.43, 44.47], [-5.74, 11.64, 43.82], [-3.52, 3.5, 43.56], [0.32, 9.62, 42.85], [-3.16, 10.77, 41.83], [0.33, 2.23, 41.46], [-3.15, 3.37, 40.44], [0.7, 9.49, 39.73], [-5.96, 4.31, 39.48], [-5.36, 11.51, 38.76], [-1.89, 10.36, 37.74], [-0.94, 2.63, 37.37], [-6.33, 4.45, 36.36], [-5.74, 11.64, 35.65], [-3.52, 3.5, 35.39], [0.32, 9.62, 34.68], [-3.16, 10.77, 33.66], [0.33, 2.23, 33.29], [-3.15, 3.37, 32.27], [0.7, 9.49, 31.56], [-5.96, 4.31, 31.31], [-5.39, 11.52, 30.6], [-1.9, 10.35, 29.62], [-0.95, 2.69, 29.21], [-6.48, 4.51, 28.22], [-5.74, 11.64, 27.56], [-3.54, 3.49, 27.11], [0.6, 9.64, 26.53], [-3.05, 10.67, 26.03]], "relaxed_positions_A": [[-5.92, 2.96, 6.68], [-4.44, 4.44, 6.66], [-4.44, 4.44, 8.77], [-5.92, 2.96, 8.79], [-2.96, 5.92, 10.86], [-4.44, 4.44, 10.88], [-4.44, 4.44, 12.96], [-5.92, 5.92, 12.96], [-5.92, 2.96, 15.06], [-4.44, 4.44, 15.06], [-4.44, 4.44, 17.15], [-2.96, 2.96, 17.15], [-5.92, 2.96, 19.24], [-4.44, 4.43, 19.24], [-4.42, 4.44, 21.33], [-5.92, 2.96, 21.32], [-5.92, 3.03, 23.3], [-4.46, 4.51, 23.44], [-5.92, 5.92, 6.68], [-4.44, 7.4, 6.66], [-4.44, 7.4, 8.77], [-5.92, 5.92, 8.79], [-2.96, 8.88, 10.86], [-4.44, 7.4, 10.88], [-4.44, 7.4, 12.96], [-5.92, 8.88, 12.96], [-5.92, 5.92, 15.06], [-4.44, 7.4, 15.06], [-4.44, 7.4, 17.15], [-2.96, 5.92, 17.15], [-5.92, 5.92, 19.24], [-4.44, 7.4, 19.25], [-4.45, 7.41, 21.34], [-5.92, 5.92, 21.3], [-6.0, 5.92, 23.32], [-4.46, 7.35, 23.54], [-5.92, 8.88, 6.68], [-4.44, 10.36, 6.66], [-4.44, 10.36, 8.77], [-5.92, 8.88, 8.79], [-5.92, 2.96, 10.86], [-4.44, 10.36, 10.88], [-4.44, 10.36, 12.96], [2.96, 8.88, 12.96], [-5.92, 8.88, 15.06], [-4.44, 10.36, 15.06], [-4.44, 10.36, 17.15], [-2.96, 8.88, 17.15], [-5.92, 8.88, 19.25], [-4.44, 10.36, 19.25], [-4.45, 10.35, 21.38], [-5.9, 8.88, 21.37], [-5.95, 8.88, 23.53], [-4.38, 10.35, 23.56], [-2.96, 2.96, 6.68], [-1.48, 4.44, 6.66], [-1.48, 4.44, 8.77], [-2.96, 2.96, 8.79], [-0.0, 5.92, 10.86], [-1.48, 4.44, 10.88], [-1.48, 4.44, 12.96], [-2.96, 5.92, 12.96], [-2.96, 2.96, 15.06], [-1.48, 4.44, 15.06], [-1.48, 4.44, 17.15], [0.0, 2.96, 17.15], [-2.96, 2.95, 19.26], [-1.48, 4.43, 19.25], [-1.48, 4.41, 21.35], [-2.95, 2.96, 21.4], [-3.02, 3.01, 23.77], [-1.43, 4.48, 23.66], [-2.96, 5.92, 6.68], [-1.48, 7.4, 6.66], [-1.48, 7.4, 8.77], [-2.96, 5.92, 8.79], [-0.0, 8.88, 10.86], [-1.48, 7.4, 10.88], [-1.48, 7.4, 12.96], [-2.96, 8.88, 12.96], [-2.96, 5.92, 15.06], [-1.48, 7.4, 15.06], [-1.48, 7.4, 17.15], [0.0, 5.92, 17.15], [-2.96, 5.91, 19.24], [-1.48, 7.4, 19.24], [-1.47, 7.4, 21.3], [-2.95, 5.91, 21.32], [-2.91, 5.92, 23.34], [-1.47, 7.37, 23.32], [-2.96, 8.88, 6.68], [-1.48, 10.36, 6.66], [-1.48, 10.36, 8.77], [-2.96, 8.88, 8.79], [-2.96, 2.96, 10.86], [-1.48, 10.36, 10.88], [-4.44, 1.48, 12.96], [-5.92, 2.96, 12.96], [-2.96, 8.88, 15.06], [-4.44, 1.48, 15.06], [-1.48, 10.36, 17.15], [0.0, 8.88, 17.15], [-2.96, 8.89, 19.25], [-1.48, 10.36, 19.26], [-4.43, 1.49, 21.37], [-2.97, 8.88, 21.36], [-2.93, 8.8, 23.45], [-1.54, 10.37, 23.54], [2.96, 8.88, 6.68], [-7.4, 4.44, 6.66], [-7.4, 4.44, 8.77], [2.96, 8.88, 8.79], [-5.92, 5.92, 10.86], [-7.4, 4.44, 10.88], [-7.4, 4.44, 12.96], [0.0, 2.96, 12.96], [0.0, 0.0, 15.06], [-7.4, 4.44, 15.06], [-7.4, 4.44, 17.15], [-5.92, 2.96, 17.15], [2.95, 8.88, 19.26], [-7.41, 4.44, 19.25], [-7.44, 4.43, 21.34], [-0.01, 0.0, 21.38], [-5.91, 11.82, 23.63], [-7.4, 4.43, 23.41], [-0.0, 2.96, 6.68], [1.48, 4.44, 6.66], [1.48, 4.44, 8.77], [-0.0, 2.96, 8.79], [-5.92, 8.88, 10.86], [1.48, 4.44, 10.88], [1.48, 4.44, 12.96], [0.0, 5.92, 12.96], [0.0, 2.96, 15.06], [1.48, 4.44, 15.06], [1.48, 4.44, 17.15], [-5.92, 5.92, 17.15], [-0.01, 2.96, 19.25], [-7.4, 7.4, 19.25], [1.47, 4.45, 21.34], [-0.03, 2.95, 21.39], [0.03, 2.95, 23.54], [-7.4, 7.4, 23.39], [-0.0, 5.92, 6.68], [1.48, 7.4, 6.66], [1.48, 7.4, 8.77], [-0.0, 5.92, 8.79], [2.96, 8.88, 10.86], [1.48, 7.4, 10.88], [1.48, 7.4, 12.96], [0.0, 8.88, 12.96], [0.0, 5.92, 15.06], [1.48, 7.4, 15.06], [1.48, 7.4, 17.15], [-5.92, 8.88, 17.15], [0.0, 5.92, 19.24], [1.48, 7.4, 19.25], [1.5, 7.41, 21.36], [-0.0, 5.91, 21.32], [0.05, 5.95, 23.38], [1.48, 7.4, 23.44], [-0.0, 8.88, 6.68], [-1.48, 1.48, 6.66], [-1.48, 1.48, 8.77], [-0.0, 8.88, 8.79], [-0.0, 2.96, 10.86], [-1.48, 1.48, 10.88], [-1.48, 1.48, 12.96], [-2.96, 2.96, 12.96], [0.0, 8.88, 15.06], [-1.48, 1.48, 15.06], [-1.48, 1.48, 17.15], [2.96, 8.88, 17.15], [0.01, 8.89, 19.25], [-1.48, 1.48, 19.26], [-1.49, 1.49, 21.41], [0.0, 8.9, 21.35], [-0.05, 8.83, 23.4], [-1.53, 1.45, 23.7], [1.83, 6.65, 49.37], [-1.77, 7.84, 48.77], [-0.66, 5.01, 48.1], [-4.37, 8.71, 47.55], [-6.65, 7.0, 46.92], [-3.29, 5.88, 45.98], [0.62, 7.05, 45.57], [-4.8, 8.85, 44.51], [-7.18, 7.18, 43.86], [-2.0, 7.92, 43.59], [-1.11, 5.17, 42.88], [-4.59, 6.31, 41.87], [1.85, 6.65, 41.5], [-1.62, 7.79, 40.48], [-0.74, 5.03, 39.77], [-4.44, 8.73, 39.52], [-6.8, 7.05, 38.8], [-3.32, 5.91, 37.78], [0.59, 7.05, 37.41], [-4.81, 8.87, 36.4], [-7.18, 7.18, 35.69], [-2.0, 7.92, 35.42], [-1.11, 5.17, 34.71], [-4.59, 6.31, 33.7], [1.85, 6.65, 33.33], [-1.62, 7.79, 32.31], [-0.74, 5.03, 31.6], [-4.44, 8.73, 31.35], [-6.84, 7.08, 30.64], [-3.32, 5.89, 29.65], [0.5, 7.09, 29.05], [-4.97, 8.89, 28.3], [-7.26, 7.21, 27.55], [-2.02, 7.91, 27.12], [-1.08, 4.98, 26.31], [-4.52, 6.36, 26.0], [0.35, 2.21, 49.37], [-3.25, 3.4, 48.77], [0.82, 9.44, 48.1], [-5.85, 4.27, 47.55], [-5.17, 11.44, 46.92], [-1.81, 10.32, 45.98], [-0.86, 2.61, 45.57], [-6.27, 4.41, 44.51], [-5.7, 11.62, 43.86], [-3.48, 3.48, 43.59], [0.37, 9.6, 42.88], [-3.11, 10.75, 41.87], [0.38, 2.21, 41.5], [-3.1, 3.35, 40.48], [0.74, 9.47, 39.77], [-5.92, 4.3, 39.52], [-5.32, 11.49, 38.8], [-1.84, 10.35, 37.78], [-0.89, 2.61, 37.41], [-6.29, 4.43, 36.4], [-5.7, 11.62, 35.69], [-3.48, 3.48, 35.42], [0.37, 9.6, 34.71], [-3.11, 10.75, 33.7], [0.38, 2.21, 33.33], [-3.1, 3.35, 32.31], [0.74, 9.47, 31.6], [-5.92, 4.3, 31.35], [-5.37, 11.5, 30.62], [-1.84, 10.33, 29.64], [-0.94, 2.67, 29.23], [-6.45, 4.48, 28.25], [-5.71, 11.61, 27.59], [-3.52, 3.48, 27.17], [0.76, 9.74, 26.34], [-3.0, 10.64, 26.01]], "largest_force_eV_per_A": 0.021}, "notes_on_the_results": {"warnings": ["The slab of MgO carries a field, by which its levels are put 0.13 eV lower at the interface than in its middle. The values are less sure for that."]}, "run_times": ["structure search with the learned potential PET-MAD and D3 (252 atoms): 293 s on 16 vCPUs (AMD EPYC).", "r²SCAN+rVV10 potentials and edges of a bulk crystal in our DFT code, 2 runs (2 to 12 atoms): 6 to 16 s each on 16 vCPUs (AMD EPYC, Intel Xeon).", "HSE06 band edges of a bulk crystal in our DFT code, 2 runs (2 to 12 atoms): 4 to 9 s each on 16 vCPUs (AMD EPYC).", "r²SCAN+rVV10 relaxation of a slab in our DFT code (252 atoms): 3,579 s on 16 vCPUs (Intel Xeon).", "r²SCAN+rVV10 single point of a slab in our DFT code (252 atoms): 1,134 s on 16 vCPUs (Intel Xeon).", "r²SCAN+rVV10 relaxation of a slab in our DFT code, 2 runs (72 to 180 atoms): 62 to 88 s each on 16 vCPUs (AMD EPYC, Intel Xeon).", "r²SCAN+rVV10 single point of a slab in our DFT code, 2 runs (72 to 180 atoms): 26 to 27 s each on 16 vCPUs (AMD EPYC)."]}